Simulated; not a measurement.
{"property": "energy of slip along a plane", "host": "WC", "host_structure": "WC-type", "slip": "slip by 1/3[2 -1 -1 0] on (0 1 -1 1)", "series": ["The slip by 1/3[2 -1 -1 0] on (0 1 -1 1) in WC-type crystals", "Slip in WC-type WC"], "definition": "It's the generalised stacking-fault energy: the excess over the perfect crystal, for each unit of area, as the crystal above a plane slips on that below. Its highest value is the unstable fault energy, and isn't a dislocation's Peierls barrier. On the straight path the atoms and the cell relax only along the normal. Its second half mirrors its first. On the free path they also relax sideways, at right angles to the vector. No atom relaxes along the vector, and the plane keeps its smallest cell, so a lower route may exist. This slip was chosen for its wide gap and short vector, and needn't be one that the crystal uses.", "method": "r²SCAN, with plane waves and PAW, in a leaning periodic cell of 24 atoms with no vacuum, and one slip plane in its 23 Å. The learned potential PET-MAD mapped 121 shifts, up to 1.0 Å to either side of the straight path, in each of 2 gaps between atomic planes, and chose the gap. Its lowest route gave the free path's starts. The plane waves faded out smoothly about a cutoff of 390 eV, with Gaussian smearing of 0.2 eV, and energies are taken to zero width. It was relaxed on 11×8×1 (generalised) k-points, and its energy is on 19×14×2 (generalised). The DFT code's search for lower electronic states ran on each final structure, and included magnetic ones. PBEsol, RPBE and LDA repeated the highest points as single points on r²SCAN's structures, at 390, 390 and 390 eV. The structures were scaled by 0.996 for PBEsol, 1.007 for RPBE and 0.991 for LDA, which brings the pure host to that functional's own volume. There is no spin–orbit coupling, and no vibration or temperature. Neighbours are listed out to 2.68 Å, or to 1.22 times the nearest one's distance if that is more.", "known_errors": "The energy of slip hasn't been checked against measurements. Cells half as long again moved six curves' tops by 0.3% on average. A search on a wider grid, with about four times the points, found no lower unbroken path for any of 20 curves drawn at random.", "geometry_r2SCAN": {"vector_in_the_printed_cells_ang": [-2.913, 0.0, 0.0], "its_length_ang": 2.913, "gap_between_the_atomic_planes_ang": 1.571}, "straight_path": {"highest_energy_mJ_per_m2": {"r2SCAN": 3619, "PBEsol": 3604, "RPBE": 3304, "LDA": 3686}, "agreement": "The methods agree on the sign. They span 382, or 11% of their mean size.", "its_share_of_the_vector": 0.5, "steepest_slope_r2SCAN_GPa": 41.83, "curve_r2SCAN": {"share_of_the_vector": [0.1, 0.2, 0.3, 0.4, 0.5], "energy_mJ_per_m2": [622, 1807, 2835, 3441, 3619], "restoring_stress_GPa": [37.35, 40.22, 28.44, 12.63, 0.0], "expansion_along_the_normal_ang": [0.04, 0.12, 0.21, 0.27, 0.29], "shortest_distance_across_the_plane_ang": ["C–W 2.08", "C–W 2.06", "C–W 2.06", "C–W 2.07", "C–W 2.07"]}, "at_the_highest_point_r2SCAN": {"on_the_coarser_mesh_mJ_per_m2": 3609, "nearest_inequivalent_atoms": [{"element": "C", "height_ang": -2.74, "neighbours_ang": "5 W at 2.202, 1 W at 2.218", "bader_charge_e": -1.46}, {"element": "W", "height_ang": -1.16, "neighbours_ang": "3 C at 2.183, 2 C at 2.201", "bader_charge_e": 1.49}, {"element": "C", "height_ang": -1.0, "neighbours_ang": "2 W at 2.070, 3 W at 2.183", "bader_charge_e": -1.48}, {"element": "W", "height_ang": 1.0, "neighbours_ang": "1 C at 2.070, 3 C at 2.192, 1 C at 2.216", "bader_charge_e": 1.37}, {"element": "C", "height_ang": 1.26, "neighbours_ang": "3 W at 2.192, 2 W at 2.219", "bader_charge_e": -1.43}, {"element": "W", "height_ang": 2.86, "neighbours_ang": "4 C at 2.208, 2 C at 2.219", "bader_charge_e": 1.46}], "cell_ang": [[2.913, 0.0, 0.0], [1.456, 3.795, 0.0], [0.0, -1.143, 22.908]], "atoms_ang": ["W 2.913 2.119 0.783", "C 1.456 3.737 1.098", "W 1.456 0.442 2.668", "C 2.913 2.060 2.983", "W 1.456 2.561 4.552", "C 1.456 0.384 4.867", "W 2.913 0.884 6.438", "C 1.456 2.502 6.751", "W 2.913 3.003 8.319", "C 2.913 0.826 8.655", "W 1.456 1.326 10.228", "C 2.913 2.944 10.388", "W 1.456 -0.350 12.397", "C 2.913 1.268 12.653", "W 1.456 1.768 14.252", "C 1.456 -0.409 14.612", "W 2.913 0.092 16.157", "C 1.456 1.710 16.461", "W 2.913 2.211 18.038", "C 2.913 0.034 18.352", "W 1.456 0.534 19.923", "C 2.913 2.152 20.236", "W 1.456 2.653 21.807", "C 1.456 0.476 22.121"]}}, "free_path": {"highest_energy_mJ_per_m2": {"r2SCAN": 2855, "PBEsol": 2852, "RPBE": 2603, "LDA": 2927}, "agreement": "The methods agree on the sign. They span 324, or 12% of their mean size.", "its_share_of_the_vector": 0.4, "curve_r2SCAN": {"share_of_the_vector": [0.1, 0.2, 0.3, 0.4, 0.5, 0.6, 0.7, 0.8, 0.9], "energy_mJ_per_m2": [615, 1765, 2657, 2855, 2824, 2855, 2657, 1765, 615], "restoring_stress_GPa": [36.6, 38.32, 18.82, -0.6, 0.0, 0.6, -18.82, -38.32, -36.6], "expansion_along_the_normal_ang": [0.04, 0.12, 0.2, 0.23, 0.24, 0.23, 0.2, 0.12, 0.04], "move_to_the_side_ang": [0.01, 0.06, 0.22, 0.42, 0.47, 0.42, 0.22, 0.06, 0.01], "shortest_distance_across_the_plane_ang": ["C–W 2.08", "C–W 2.06", "C–W 2.04", "C–W 2.02", "C–W 2.01", "C–W 2.02", "C–W 2.04", "C–W 2.06", "C–W 2.08"]}, "at_the_highest_point_r2SCAN": {"on_the_coarser_mesh_mJ_per_m2": 2844, "nearest_inequivalent_atoms": [{"element": "C", "height_ang": -2.69, "neighbours_ang": "1 W at 2.179, 2 W at 2.218, 3 W at 2.223, 1 C at 2.658", "bader_charge_e": -1.45}, {"element": "W", "height_ang": -1.09, "neighbours_ang": "2 C at 2.150, 3 C at 2.218, 1 C at 2.590", "bader_charge_e": 1.52}, {"element": "C", "height_ang": -1.0, "neighbours_ang": "1 W at 2.025, 1 W at 2.043, 2 W at 2.150, 1 W at 2.218, 1 C at 2.658", "bader_charge_e": -1.48}, {"element": "W", "height_ang": 1.0, "neighbours_ang": "1 C at 2.025, 1 C at 2.171, 2 C at 2.193, 1 C at 2.203", "bader_charge_e": 1.41}, {"element": "C", "height_ang": 1.17, "neighbours_ang": "1 W at 2.171, 2 W at 2.193, 2 W at 2.273, 1 W at 2.590", "bader_charge_e": -1.48}, {"element": "W", "height_ang": 2.84, "neighbours_ang": "4 C at 2.207, 2 C at 2.273", "bader_charge_e": 1.42}], "cell_ang": [[2.913, 0.0, 0.0], [1.456, 3.795, 0.0], [0.291, -1.566, 22.85]], "atoms_ang": ["W 2.913 2.129 0.839", "C 2.913 -0.046 1.154", "W 1.456 0.453 2.724", "C 2.913 2.074 3.040", "W 1.456 2.570 4.608", "C 1.456 0.397 4.924", "W 2.913 0.897 6.495", "C 1.456 2.509 6.810", "W 2.913 3.011 8.371", "C 2.913 0.860 8.718", "W 1.456 1.330 10.323", "C 2.913 2.909 10.412", "W 1.748 -0.790 12.413", "C 3.204 0.840 12.584", "W 1.748 1.350 14.252", "C 1.748 -0.824 14.615", "W 3.204 -0.323 16.156", "C 1.748 1.293 16.457", "W 3.204 1.797 18.037", "C 3.204 -0.381 18.348", "W 1.748 0.121 19.920", "C 3.204 1.740 20.233", "W 1.748 2.240 21.805", "C 1.748 0.064 22.118"]}}, "perfect_crystal_r2SCAN": {"space_group": "P-6m2 (187)", "unstrained_cell_to_which_the_indices_refer": {"a_ang": 2.913, "b_ang": 2.913, "c_ang": 2.836, "alpha": 90.0, "beta": 90.0, "gamma": 120.0}, "bulk_modulus_at_fixed_shape_and_sites_GPa": 404, "atoms": [{"element": "W", "neighbours_ang": "6 C at 2.200", "bader_charge_e": 1.49}, {"element": "C", "neighbours_ang": "6 W at 2.200", "bader_charge_e": -1.49}]}, "run_times": ["r²SCAN relaxation of the perfect crystal, in the DFT code (2 atoms): 21 s on 8 vCPUs (AMD EPYC).", "a search of paths of slip on the learned potential PET-MAD (14 atoms): 38 s on 16 vCPUs (AMD EPYC).", "r²SCAN single points of the perfect crystal, in the DFT code (24 atoms): 721 s on 8 vCPUs (AMD EPYC 9755).", "r²SCAN relaxations and single points along a slip, in the DFT code, 3 runs (24 atoms): 260 to 2,555 s each on 16 vCPUs (AMD EPYC 9755).", "PBEsol search for the perfect crystal's volume, in the DFT code (2 atoms): 9 s on 8 vCPUs (AMD EPYC).", "PBEsol single points on r²SCAN's structures, in the DFT code (24 atoms): 539 s on 16 vCPUs (Intel Xeon).", "RPBE search for the perfect crystal's volume, in the DFT code (2 atoms): 9 s on 8 vCPUs (AMD EPYC).", "RPBE single points on r²SCAN's structures, in the DFT code (24 atoms): 490 s on 16 vCPUs (Intel Xeon).", "LDA search for the perfect crystal's volume, in the DFT code (2 atoms): 8 s on 8 vCPUs (AMD EPYC).", "LDA single points on r²SCAN's structures, in the DFT code (24 atoms): 537 s on 16 vCPUs (Intel Xeon)."]}